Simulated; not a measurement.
{"reaction": "InCl3 + HN(CH3)2 → In(N(CH3)2)Cl2 + HCl", "what": "Protolysis in the gas: the N(CH3)2 of HN(CH3)2 takes the place of Cl on In, and that leaves with its H.", "about": "One reaction of two uncharged molecules in the gas. The first is a precursor for atomic layer or chemical vapour deposition, a fragment of one or the product of its earlier exchanges, and the other a co-reactant, etchant, by-product or radical that it may meet. Such reactions run where doses overlap, and are only analogues of those on a surface. The reaction was listed by rule, so the same pair may react faster in another way, and its molecules may never have been made. Each is taken as a monomer, though some, such as BH3 and many of Al's, dimerise. Formulas show which atoms are joined, and no multiple bonds.", "method": {"program": "PySCF 2.15.1, in Gaussian basis sets with density fitting. Elements beyond Kr have scalar-relativistic core potentials, and lighter ones no relativity.", "search": "The learned potential OrbMol-v2 searched each molecule's shapes, conformers and spins. It sought the path from random guesses with the bonds half made, and by drawing the free molecules together, and followed each saddle down on both sides. Isomers of one complex are taken to interconvert freely.", "structures": "The lowest few forms of each molecule and the lowest path's saddles were relaxed in ωB97X-D3(BJ), in def2-TZVP with def2-SVP on C and H. So were that path's intermediates, and the reactants' complex and the deepest one where the potential binds them by over 34 kJ/mol, in one whole spin. That functional also gave the harmonic vibrations (by finite differences), the dipoles, the Mayer bond orders and the Hirshfeld charges, whose free atoms are spherical, spin-restricted Hartree–Fock ones.", "energies": "Single points on those structures in def2-TZVPD, with no counterpoise correction. ωB97M-V is the main method, and each molecule has the spin that is lowest in it. Open shells are unrestricted, and so is a singlet saddle, pair's complex or molecule with a partly filled d shell, where ωB97X-D3(BJ) finds that lower. Those states were tested for stability only in that functional, from which the others start. The d⁰ molecules of Cr, Ru and Os were tested too, unless a doubt says otherwise, but are taken as open shells only where all four functionals prefer that by 8 kJ/mol or more, since exact exchange favours it. Other singlet molecules are restricted and untested. r²SCAN has no exact exchange, and usually puts barriers too low. Spin–orbit coupling is left out, but for the levels of free O, OH and halogen atoms, which are from separate first-order PBE0 runs in our DFT code.", "CCSD(T)": "On restricted Hartree–Fock orbitals with a frozen core, in def2-TZVPP, plus MP2's change on going to def2-QZVPP. It isn't extrapolated to a complete basis. Transition metals' outer s and p shells, and the d shells of Ga to Br and In to I, are correlated in these valence bases with no counterpoise correction, which overbinds their saddles and complexes (by up to 26 kJ/mol, or 39%, in a few tests in MP2).", "thermal_terms": "Ideal gases at 1 bar, of rigid rotors with unscaled harmonic vibrations, each in one conformer. The entropy of modes under about 100 cm⁻¹ is damped by Grimme's formula. All the methods share these terms.", "rates": "Transition-state theory from the free reactants over each saddle, with Eckart's tunnelling. That is in series with their meeting, as hard spheres 5 Å across, and with the products' parting, by detailed balance with such a meeting (or for a single product, with its falling apart at kT/h). They're forward rates, in the limit of high pressure, with any complex in a steady state. An error of 10 kJ/mol changes one eightfold at 300 °C. The shared entropies' error can be tenfold too, and isn't in the spread."}, "known_errors": ["Against measurements on small molecules, ωB97M-V missed three of our five marks. Its reaction enthalpies are off by 7 kJ/mol on average (8%) in 27 cases with no transition metal, which passed, and by 20 (24%) in 14 with one, which missed. Its 16 rates of abstraction are off threefold on average, which passed. Its 12 other rates are off twentyfold, and their changes between like cases by 106%, which missed. The worst are its only two of transition metals: Ti(NMe2)4 with NH3 is ten million times too slow, for no known reason, and Fe(CO)4 with H2, which changes spin, 20,000 times too fast. Its 20 activation energies are off by 7 kJ/mol (42%), which missed. In that order CCSD(T), which lacks that Ti case, is off by 6%, 16%, elevenfold, eightfold and 21%. Four more cases have no calculated rate. Nearly all the rates are of silanes and germanes, and none is of Mo, W, Ru, Rh or Ir, nor of an exchange between centres, a silylation, an addition to an oxo or a transfer of O.", "In 47 random cases with a rate, most of them small, a separate search from other random starts gave one over ten times higher in 1 (2%), by 300,000 times, and over ten times lower in 2.", "DFT refines only the potential's lowest saddle for a stage, unless that fails. "], "molecules": {"InCl3": {"spin": "singlet", "reacting_bonds": ["In–Cl 2.28 Å, order 1.06"], "charges_e": ["In +0.67"], "dipole_D": 0.01, "symmetry_number": 6}, "HN(CH3)2": {"spin": "singlet", "reacting_bonds": ["H–N 1.01 Å, order 0.98"], "dipole_D": 1.07, "symmetry_number": 1}, "In(N(CH3)2)Cl2": {"spin": "singlet", "reacting_bonds": ["In–N 1.98 Å, order 1.10"], "charges_e": ["In +0.66"], "dipole_D": 2.94, "symmetry_number": 2}, "HCl": {"spin": "singlet", "reacting_bonds": ["H–Cl 1.28 Å, order 0.99"], "dipole_D": 1.26, "symmetry_number": 1}}, "reaction_enthalpy_at_298_K_kJ_mol": {"ωB97M-V": 86.6, "PW6B95-D3(BJ)": 89.9, "PBE0-D3(BJ)": 88.2, "r²SCAN-D4": 87.2, "CCSD(T)": 76.6, "range": "13.3 kJ/mol, 16% of their mean size", "signs": "agree"}, "of_which_zero_point_kJ_mol": -13.6, "reaction_entropy_at_298_K_J_mol_K": -14.0, "ωB97M-V_reaction_free_energy_at_1_bar_kJ_mol": {"100 °C": 92.3, "200 °C": 94.3, "300 °C": 96.2, "400 °C": 98.1}, "paths": [{"whole_spin": "singlet", "tries": 64, "path": "The lowest found. A lower one may exist.", "stages": [{"no_barrier": "On the potential the free products can fall together into the reactants' complex with no barrier. ωB97X-D3(BJ) single points at 22 places on that approach, from +1 to -269 kJ/mol over those molecules in their lowest spins, show none over 4 kJ/mol, though one between two of them wouldn't show, and that functional and basis tend to bind more than ωB97M-V does."}], "lowest_complexes_found": [{"what": "the reactants' complex", "enthalpy_over_the_free_reactants_at_298_K_kJ_mol": {"ωB97M-V": -145.6, "PW6B95-D3(BJ)": -135.3, "PBE0-D3(BJ)": -141.8, "r²SCAN-D4": -143.9, "range": "10.3 kJ/mol, 7% of their mean size", "signs": "agree"}, "entropy_at_298_K_J_mol_K": -160.6, "parting": ["In–Cl 2.32 Å, order 0.97", "H–N 1.02 Å, order 0.95"], "forming": ["In–N 2.25 Å, order 0.43", "H–Cl 3.53 Å, order 0.00"], "charge_on_the_first_reactants_atoms_e": -0.31}]}], "rates": {"no_saddle": "The methods enter only by the reaction's free energy, so their agreement says nothing of the rate's error.", "°C": [100, 200, 300, 400], "log10_rate_constant_cm3_per_molecule_and_s": {"ωB97M-V": [-22.3, -19.8, -18.1, -16.9], "PW6B95-D3(BJ)": [-22.8, -20.1, -18.4, -17.1], "PBE0-D3(BJ)": [-22.6, -19.9, -18.2, -17.0], "r²SCAN-D4": [-22.4, -19.8, -18.1, -16.9], "CCSD(T)": [-20.9, -18.7, -17.2, -16.1], "range": [1.9, 1.4, 1.2, 1.0]}, "ωB97M-V_log10_chance_per_collision": [-12.9, -10.4, -8.7, -7.6], "ωB97M-V_limited_at_300_°C_by": "the products' parting, so this is only a ceiling, and the need to line up can make the real rate far lower"}, "doubts": ["Some of these results are doubtful; see the notes after them."], "notes_on_the_results": {"doubts": ["At 100 °C and 1 bar a complex's free energy in ωB97M-V is 85 kJ/mol under both the free reactants' and the products'. So once collisions have cooled it the pair can be held there, and the products may come far more slowly than this rate, which counts only free reactants."]}, "run_times": ["search over shapes, conformers and spins, with the learned potential OrbMol-v2, 4 runs (2 to 12 atoms): 10 to 25 s each on 4 vCPUs (AMD EPYC).", "ωB97X-D3(BJ) relaxations and vibrations, and single points in four functionals, in PySCF, 2 runs (4 to 12 atoms): 74 to 426 s each on 8 vCPUs (AMD EPYC, Intel Xeon).", "ωB97X-D3(BJ) relaxations and vibrations, and single points in four functionals, in PySCF, 2 runs (2 to 10 atoms): 8 to 95 s each on 4 vCPUs (AMD EPYC).", "search for a reaction's path, with the learned potential OrbMol-v2 (14 atoms): 280 s on 16 vCPUs (AMD EPYC).", "ωB97X-D3(BJ) single points along a path, in PySCF (14 atoms): 314 s on 8 vCPUs (Intel Xeon).", "ωB97X-D3(BJ) relaxation of a complex, its vibrations, and single points in four functionals, in PySCF (14 atoms): 697 s on 8 vCPUs (AMD EPYC).", "CCSD(T) in a triple-zeta basis, and MP2 in that and a quadruple-zeta one, in PySCF (4 atoms): 120 s on 8 vCPUs (AMD EPYC).", "CCSD(T) in a triple-zeta basis, and MP2 in that and a quadruple-zeta one, in PySCF, 2 runs (2 to 10 atoms): 4 to 91 s each on 4 vCPUs (AMD EPYC).", "CCSD(T) in a triple-zeta basis, and MP2 in that and a quadruple-zeta one, in PySCF (12 atoms): 641 s on 16 vCPUs (AMD EPYC)."]}